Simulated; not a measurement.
{"film": "amorphous In–Ga oxide (In:Ga = 1:5)", "defect": "one added F", "series": "Added F atoms in amorphous In–Ga oxide (In:Ga = 1:5), from site to site", "method": "Plane-wave PAW DFT in our DFT code, at the one k-point (¼, ¼, ¼) and at the film's own fixed lattice. r²SCAN found the structures, with the middle of a smooth cutoff at 330 eV in the searches and then at 540 eV. HSE06, DD-PBE0 and HISS are single points at those structures, at 510 eV. DD-PBE0 has 1/ε∞ = 0.298 of exact exchange, by the film's calculated ε∞, and HISS is a double range-separated hybrid. An even number of electrons was relaxed without spin, and then tested for a lower magnetic state in r²SCAN, but not in the hybrids. \"HSE06, relaxed\" is no single point, but has each structure converged again in HSE06. At each charge DFT relaxed starting structures about the site. Where a first round of those gave a form of the wanted sort, with an even number of electrons, a learned potential proposed more. The lowest form of that sort was taken, which needn't be the lowest in the cell. Where hops were searched, it then settled, step by step, into any lower minimum that it reaches with its charge kept, either over less than 0.2 eV or, if that minimum is no hop away, by a way no higher than its lowest hop. The film wasn't annealed about it. Only the ion F⁻ was searched, between the film's atoms or in the place of an O that it pushes out. The first starts lay within about 3.5 Å of the chosen O, and were followed wherever they relaxed to. A hop moves the defect by over 1.5 Å, or changes which anions are bonded to each other. It keeps its charge all the way, and in r²SCAN has a barrier back of at least 0.15 eV. Ways on which the charge leaves for a band weren't aimed at, and don't count. A move of under 2.5 Å counts only if the ion both loses a metal and gains one. Changing places with an O was hardly searched. A hop may only cross the void that it's in, and leaving that can take several times as much, so the lowest doesn't show how mobile it is. A hop's barrier is r²SCAN's highest saddle over the start, with no zero-point energy or correction for images. Where it has several, those within 0.1 eV of that one were tested too, and some lower ones, as where its prefactor is large. Its rate adds the waiting time over any of them that lengthens the wait by a quarter or more in some method. An untested one may still be the slowest. A rate is along that one way, and counts no time in any minimum but the start. A hop's end may fall further. A single hop may be undone, so these aren't the activation energies of diffusion. Climbing-image nudged elastic bands (NEBs) ran towards the likeliest neighbouring minima. A saddle was sought at each hump, and any that converged was relaxed down both sides, until saddles, or NEBs with no hump, joined the two ends, or a few rounds had run. The lowest hops found are given, with each sort of end in turn. Rates are from harmonic transition-state theory with quantum modes and no thermal expansion, times Skodje and Truhlar's tunnelling factor for a parabolic barrier. A prefactor is one saddle's rate divided by exp(−barrier/kT), so it includes the zero-point energy, which the barrier leaves out. Every method's rate has r²SCAN's prefactor, in which any other mode within 15 cm⁻¹ of zero counts as 15. The modes are the whole cell's, at the lower cutoff. Structures and charges are r²SCAN's. A way that was still unjoined after a few rounds of NEBs was dropped, unless those put it under every joined hop, in which case more were run. In, Ga and Zn count as bonded to O, F or N within 2.65, 2.35 and 2.5 Å, and to Cl within 0.35 more. Two anions are bonded within 2.1 Å, or 2.3 with Cl. A metal's count of O leaves out an added O₂. Its bond to O is broken or made if it passes that length by 0.15 Å on both sides.", "film's_making": "The film is modelled by 8 cubic, periodic and stoichiometric cells of 180 atoms, with no surface and no hydrogen of their own. A learned potential cooled each from a melt, at 10 K/ps from 1,900 to 700 K, at no pressure. r²SCAN relaxed the cells to zero pressure, though a cube keeps a shear stress of about 1 GPa, and aged them: it put a vacancy (neutral, and +2) or a proton at each O, or a hydride beside each metal atom, relaxed, undid that and relaxed again, and kept any form that was over 0.04 eV lower with no O–O or metal–metal bond. A wider search can still find lower ones. A sputtered or ALD film isn't made so, and its structure may differ.", "known_errors": "At 14 sites of seven such defects in two compositions, r²SCAN's search was repeated with about twice the starts and paths. Two, of F and Cl in an O's place, found lower starts and hadn't ended. Of the others' 14 lowest barriers, eight stayed within 0.05 eV, and six fell, by 3 to 23%, so a lower hop is often missed. Converged again in cells four times as large, in r²SCAN at the lower cutoff, 13 barriers moved by 0.06 eV (root mean square; 4% of their mean), and one of them by about 20%. Another, which moves 26 atoms, didn't converge there. At the same structures, 94 r²SCAN barriers, none of them O₂'s, differed in VASP by 0.05 eV (root mean square; 4% of their mean), and the oxide ion's by 9%. Against the RPA at the same structures, 131 barriers of F, Cl, N₂ and the oxide ion differed by 8% in r²SCAN, 4% in HSE06, 5% in DD-PBE0 and 14% in HISS (root mean squares, over their mean of 1.3 eV). These defects' prefactors weren't tested, and nor was the harmonic approximation.", "lab_check": "We know of no measured barrier or rate that is surely this defect's, so these values are unchecked.", "cell": {"atoms": "In12 Ga60 O108", "side_Å": 13.06, "film's_density_g/cm³": 5.5}, "site": "cell 4, site 140, an O that was chosen at random, apart from its cell's others, though its defect then led to a lower form of the cell", "charges": [{"charge": "−1", "start": {"it_is": "a fluoride ion", "its_anions": [{"atom": "F", "its_metals_(and_how_many_O_each_has)": "Ga at 1.98 Å (5 O), In at 2.18 Å (6 O)", "Bader_charge_e": -0.78}]}, "search": "21 relaxations at neighbouring places, 25 NEBs and 24 saddles, some of which may be the same", "hops": [{"hop": "F moves to another place", "its_move_Å": 1.9, "its_metals": {"kept": "none", "lost": "InGa", "gained": "Ga"}, "saddles_on_the_way": 2, "film's_change": {"furthest_move": "F by 1.90 Å", "move_over_0.5_Å": "1 F and 2 O", "bonds_broken": "2 Ga–O", "bonds_made": "1 Ga–O"}, "saddle": {"its_unstable_mode_moves_most": "F", "its_anions": [{"atom": "F", "its_metals_(and_how_many_O_each_has)": "In at 2.19 Å (6 O)", "Bader_charge_e": -0.81}], "atoms_within_3.5_Å_of_the_moving_F_xyz": "F 0.00 0.00 0.00; In 1.06 -1.91 0.23; O 1.87 -0.17 1.66; Ga 2.34 0.96 -0.02; O 2.40 -0.63 -1.02; Ga -2.20 -1.02 1.18; Ga 0.42 0.48 2.63; O -0.99 -2.39 0.98; O -1.40 0.18 2.40; O -3.37 -0.01 0.12; O -2.24 0.32 -2.61", "imaginary_wavenumber_cm⁻¹": 120}, "end": {"it_is": "a fluoride ion", "its_anions": [{"atom": "F", "its_metals_(and_how_many_O_each_has)": "Ga at 1.88 Å (5 O)", "Bader_charge_e": -0.8}]}, "end_over_the_start_eV": {"r²SCAN": -0.04, "HSE06": -0.12, "DD-PBE0": -0.15, "HISS": -0.27, "HSE06, relaxed": -0.13}, "barrier_eV": {"r²SCAN": 0.36, "HSE06": 0.34, "DD-PBE0": 0.33, "HISS": 0.28, "HSE06, relaxed": 0.33}, "barrier's_range_across_methods": {"eV": 0.08, "percent_of_their_mean": 26}, "zero-point_change_eV": 0.0, "rates": {"100 °C": {"prefactor_THz": 19.0, "log10_of_the_rate_per_second": {"r²SCAN": 8.4, "HSE06": 8.7, "DD-PBE0": 8.8, "HISS": 9.6, "HSE06, relaxed": 8.9}, "range_in_decades": 1.1}, "250 °C": {"prefactor_THz": 21.0, "log10_of_the_rate_per_second": {"r²SCAN": 9.9, "HSE06": 10.1, "DD-PBE0": 10.1, "HISS": 10.7, "HSE06, relaxed": 10.2}, "range_in_decades": 0.8}, "400 °C": {"prefactor_THz": 22.0, "log10_of_the_rate_per_second": {"r²SCAN": 10.6, "HSE06": 10.8, "DD-PBE0": 10.9, "HISS": 11.3, "HSE06, relaxed": 10.9}, "range_in_decades": 0.6}}}, {"hop": "F moves to another place", "its_move_Å": 1.51, "its_metals": {"kept": "In", "lost": "Ga", "gained": "Ga"}, "saddles_on_the_way": 2, "film's_change": {"furthest_move": "F by 1.51 Å", "move_over_0.5_Å": "1 F, 1 Ga, 2 O and 2 In", "bonds_broken": "1 In–O and 3 Ga–O", "bonds_made": "2 In–O and 1 Ga–O"}, "saddle": {"its_unstable_mode_moves_most": "F", "its_anions": [{"atom": "F", "its_metals_(and_how_many_O_each_has)": "In at 2.14 Å (6 O)", "Bader_charge_e": -0.8}], "atoms_within_3.5_Å_of_the_moving_F_xyz": "F 0.00 0.00 0.00; In 1.33 -1.34 1.01; Ga -0.19 0.46 -2.49; O -1.91 1.03 -1.62; O 2.72 0.04 -0.15; O -0.73 -1.87 1.97; O 0.36 -2.81 -0.29; Ga -2.03 -0.52 2.01; O 1.69 0.25 -2.57; O 1.99 0.51 2.37; Ga 2.69 1.64 0.84; Ga -1.34 -3.03 0.51; O -3.14 0.61 0.98; O -1.14 0.83 3.05", "imaginary_wavenumber_cm⁻¹": 126}, "end": {"it_is": "a fluoride ion", "its_anions": [{"atom": "F", "its_metals_(and_how_many_O_each_has)": "Ga at 1.88 Å (4 O), In at 2.47 Å (6 O)", "Bader_charge_e": -0.8}]}, "end_over_the_start_eV": {"r²SCAN": 1.03, "HSE06": 1.04, "DD-PBE0": 1.07, "HISS": 1.07, "HSE06, relaxed": 1.03}, "barrier_eV": {"r²SCAN": 1.24, "HSE06": 1.29, "DD-PBE0": 1.34, "HISS": 1.4, "HSE06, relaxed": 1.28}, "barrier's_range_across_methods": {"eV": 0.16, "percent_of_their_mean": 12}, "zero-point_change_eV": -0.05, "rates": {"100 °C": {"prefactor_THz": 240.0, "log10_of_the_rate_per_second": {"r²SCAN": -2.4, "HSE06": -3.0, "DD-PBE0": -3.7, "HISS": -4.5, "HSE06, relaxed": -3.0}, "range_in_decades": 2.2}, "250 °C": {"prefactor_THz": 220.0, "log10_of_the_rate_per_second": {"r²SCAN": 2.4, "HSE06": 1.9, "DD-PBE0": 1.4, "HISS": 0.9, "HSE06, relaxed": 2.0}, "range_in_decades": 1.6}, "400 °C": {"prefactor_THz": 220.0, "log10_of_the_rate_per_second": {"r²SCAN": 5.1, "HSE06": 4.7, "DD-PBE0": 4.3, "HISS": 3.9, "HSE06, relaxed": 4.7}, "range_in_decades": 1.2}}}], "barriers_of_the_other_hops_that_were_found,_in_r²SCAN_at_the_lower_cutoff_eV": [1.32, 1.84, 2.12, 2.29]}], "note_on_the_runs": "A run of rough relaxations has up to four, with the time of all and the steps of the longest.", "run_times": ["rough r²SCAN relaxations of a search, in our DFT code, 6 runs (181 atoms): 161 to 855 s each on 4 vCPUs (AMD EPYC, AMD EPYC 9755).", "rough r²SCAN bands, with their saddles and descents, in our DFT code, 25 runs (181 atoms): 206 to 4,245 s each on 4 vCPUs (AMD EPYC, AMD EPYC 9755, Intel Xeon).", "r²SCAN saddle search and single point, in our DFT code, 2 runs (181 atoms): 282 to 291 s each on 8 vCPUs (AMD EPYC).", "single points in HSE06, DD-PBE0, HISS, with the search for lower states, in our DFT code, 4 runs (181 atoms): 40 to 60 s each on one H100.", "HSE06 saddle search and single point, in our DFT code, 2 runs (181 atoms): 27 to 33 s each on one H100.", "r²SCAN relaxation and single point, in our DFT code, 2 runs (181 atoms): 172 to 231 s each on 8 vCPUs (AMD EPYC).", "HSE06 relaxation and single point, in our DFT code, 2 runs (181 atoms): 23 to 24 s each on one H100.", "the whole cell's rough r²SCAN force constants, by finite differences, in our DFT code, 3 runs (181 atoms): 225 to 257 s each on one H100."]}